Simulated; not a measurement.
{"formula": "Eu2Sn3O8", "space_group": "C2/m", "property": "Bader charges", "method": {"name": "r²SCAN, with Bader's analysis of the density", "program": "our DFT code", "known_error": "In our tests on over 100 crystals, our DFT code's and VASP's mean charges of an element differed by 0.01 e in the median, and by about 0.3 e at most, in perchlorates, where our DFT code's match a calculation with all the electrons."}, "notes": ["Sites are numbered by element in the order of the structure's list, and are given only where an element's atoms differ by 0.05 e or more.", "A Bader charge is not an oxidation state: in a salt it's usually smaller, and in an alloy it also counts how the atoms share the space.", "Our own script averages the atoms' charges, and gives any maximum of the density on a bond between two like atoms of a non-metal or metalloid to those atoms.", "Electrons between the atoms, as in an electride, count as an atom's unless the density has a maximum there.", "The values leave out spin–orbit coupling.", "The remaining notes are on the crystal's structure and ground state.", "r²SCAN can make the volume of a compound of divalent Eu 5% too small.", "r²SCAN can choose the wrong magnetic order in a metal."], "caution": "The crystal's structure or ground state is in some doubt; see the notes after the results.", "structure": {"cell": {"a": 11.752, "b": 6.478, "c": 5.416, "beta": 110.73}, "sites": [["Eu", "4i", 0.2818, 0, 0.8411], ["Sn", "2a", 0, 0, 0], ["Sn", "4h", 0, 0.261, 0.5], ["O", "4i", 0.0974, 0, 0.4102], ["O", "4i", 0.3934, 0, 0.5456], ["O", "8j", 0.1053, 0.2176, 0.8958]], "relaxed_in": "r²SCAN", "starting_structure": "a guess, made by putting other elements into another crystal's structure, and relaxing or resizing it with learned potentials"}, "values": {"mean_charges_e": {"Eu": 1.73, "Sn": 2.45, "O": -1.35}, "charges_of_unlike_sites_e": {"Sn1": 2.49, "Sn2": 2.43}, "mean_basin_volumes_Å3": {"Eu": 19.4, "Sn": 10.6, "O": 15.3}}, "ground_state": {"method": "r²SCAN", "program": "our DFT code", "energy_above_hull_meV_per_atom": 68, "magnetic_order": "antiferromagnetic", "kind_of_order_is_decided_in_this_method": false}, "notes_on_the_results": {"notes": ["The remaining notes are on the crystal's structure and ground state.", "The magnetic order is undecided, since the lowest states are too close to rank with confidence.", "r²SCAN puts europium's filled 4f states too high, which often closes a gap. In that functional the crystal's electrons nearly fill whole bands, so the real one may well be a semiconductor.", "Spin–orbit coupling takes the ground state's density of states at the Fermi level from 0.46 to 0.79 per eV per atom. So large a change may come from a sharp peak, and is then unreliable."]}, "run_times": {"this_property": ["Our DFT code, r²SCAN single point with Bader charges (26 atoms, 256 k-points, spin-polarised): 1.7 min on 16 vCPUs (Intel Xeon)."]}}